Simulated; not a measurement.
{"material": "R-3c Al₂O₃(01-12) on P4₂/mnm TiO₂(100)", "family": "junctions of semiconductors and insulators", "design": {"substrate": "TiO2", "film": "Al2O3", "fit": 1}, "method": "One abrupt interface between two stoichiometric slabs in vacuum, at 0 K, with the film strained to the substrate. Indices are on the axes of each space group's standard setting. Each crystal was relaxed beforehand in r²SCAN+rVV10 in VASP. The learned potential PET-MAD ranked its faces and endings, and with D3 chose the arrangement, and but for magnetic metals and some other magnets set the film's thinning and inner displacements and each slab's far face, which DFT holds as they are. r²SCAN+rVV10 in our DFT code (PAW, 480 eV, dipole correction) relaxed up to 6 Å on each side of the interface, and the same atoms of each slab alone, for up to three pairs of endings. The values are those of the pair with the highest work of separation less the cost of its two cuts, which is the potential's less what the bare slabs gain in DFT. Band edges are those of the unstrained bulk crystals in HSE06, plus any spin–orbit shift from r²SCAN in VASP, lined up by the atoms' potentials in each slab's middle, and followed to the interface along any field there.", "check_against_measurements": {"summary": "The valence offsets were compared with published measurements on 103 pairs, whatever face was measured, and the conduction offsets on 40, many of them derived from measured gaps. They were 0.91 and 0.93 eV off (root mean square). Half of the valence offsets were within 0.38 eV, but 19 missed by over 1 eV, and the worst by 3.9 eV. Sorted afterwards, those with a face that is said to be made neutral by a partly filled plane, or with a warning of a field, did no better than predicting no change, and those with a gap of over 6 eV were about 1.2 eV off. The work and the dipole are unchecked. About a fifth of the library was added after this comparison: most of its magnets, ordered alloys and semimetals, every crystal of over 24 atoms, and those with Pr, Nd or a noble gas.", "properties": {"valence offset": {"bar": "missed, with a mean error in a change of 0.92 eV, against a bar of 0.35 and 1.76 for predicting no change", "least_change_taken_as_resolved": "0.95 eV"}, "conduction offset": {"bar": "missed, with a mean error in a change of 0.70 eV, against a bar of 0.35 and 1.42 for predicting no change", "least_change_taken_as_resolved": "0.95 eV"}}}, "known_limit": "Our DFT code often warns that a k-mesh, which is shifted off Γ, lacks the crystal's symmetry. For 107 bulk crystals with that warning, the HSE06 gaps were within 0.1 eV of VASP's. Its effect on the slabs is untested.", "warnings": ["Nothing tests how far the two crystals would react in time, or whether this interface could be grown. Other faces, endings or oxygen contents can give very different values."], "substrate": {"formula": "TiO2", "space_group": "P4_2/mnm", "lattice_lengths_A": [4.587, 4.587, 2.957], "face": "(100)", "cells_in_the_ending": 1, "outer_planes_before_relaxing": "O, Ti at 0.9 Å, O at 1.8 Å, O at 2.3 Å", "on_the_relaxed_bare_face": "each element's outermost atom lies at a depth of 0.0 Å for O and 1.0 Å for Ti", "hse06_gap_eV": 3.37, "r2scan_rvv10_gap_without_spin_orbit_coupling_eV": 2.21, "spin_orbit_coupling_included": false, "bare_ionisation_energy_eV": 8.38, "bare_electron_affinity_eV": 5.0}, "film": {"formula": "Al2O3", "space_group": "R-3c", "lattice_lengths_A": [4.749, 4.749, 12.952], "face": "(01-12)", "cells_in_the_ending": 1, "outer_planes_before_relaxing": "O₂, Al₂ at 0.4 Å, O₂ at 1.1 Å, Al₂ at 1.8 Å", "on_the_relaxed_bare_face": "each element's outermost atom lies at a depth of 0.0 Å for O and 0.4 Å for Al", "note": "The lattice lengths are the unstrained crystal's, and the bare levels the strained film's.", "hse06_gap_eV": 8.2, "r2scan_rvv10_gap_without_spin_orbit_coupling_eV": 7.18, "spin_orbit_coupling_included": false, "bare_ionisation_energy_eV": 8.15, "bare_electron_affinity_eV": -0.05}, "fit": "3 cells of Al₂O₃(01-12) on 5 of TiO₂(100), with [2-1-10] along [010], in 67.8 Å² and 270 atoms; the film is strained by −3.4% and −3.6% in the plane and +3.2% along its normal", "values": {"valence_offset_eV": -0.56, "conduction_offset_eV": 4.26, "work_of_separation_J_per_m2": 1.61, "shortest_distance_across_A": 1.82, "interface_dipole_eV": -0.79, "alignment": "straddling (type I), with the lower conduction edge in TiO₂ and the higher valence edge in TiO₂"}, "standard_errors": {}, "definitions": {"valence_offset_eV": "The film's valence edge less the substrate's.", "conduction_offset_eV": "The film's conduction edge less the substrate's.", "work_of_separation_J_per_m2": "The energy to part the interface into two relaxed slabs, with the film still strained.", "shortest_distance_across_A": "The shortest distance between an atom of the substrate and one of the film.", "interface_dipole_eV": "How far joining raises the film's levels against the substrate's, from where a common vacuum level puts them."}, "search": ["the learned potential PET-MAD, with D3's dispersion, relaxed 32 placings, and has a work of separation of 1.75 J/m² for this one", "TiO₂ ends, before relaxing and in one cell of its face, in O, Ti at 0.9 Å, O at 1.8 Å, O at 2.3 Å", "Al₂O₃ ends, before relaxing and in one cell of its face, in O₂, Al₂ at 0.4 Å, O₂ at 1.1 Å, Al₂ at 1.8 Å"], "other_endings": [], "bonding": "shortest distance across 1.82 Å (Al–O, the film's atom first); contacts within 1.17 times their covalent radii and 0.7 Å of both atoms' shortest: Al–O 7.4 per nm² at 1.82–1.92 Å, O–Ti 4.4 per nm² at 1.86–2.01 Å", "structure": {"cell_A": [[0.0, 4.587, 0.0], [-14.787, 0.0, 0.0], [0.0, 0.0, 50.4]], "symbols": "O Ti O O Ti O O Ti O O Ti O O Ti O O Ti O O Ti O O Ti O O Ti O O Ti O O Ti O O Ti O O Ti O O Ti O O Ti O O Ti O O Ti O O Ti O O Ti O O Ti O O Ti O O Ti O O Ti O O Ti O O Ti O O Ti O O Ti O O Ti O O Ti O O Ti O O Ti O O Ti O O Ti O O Ti O O Ti O O Ti O O Ti O O Ti O O Ti O O Ti O O O Al Al O O Al Al O O O O Al Al O O Al Al O O O O Al Al O O Al Al O O O O Al Al O O Al Al O O O O Al Al O O Al Al O O O O Al Al O O Al Al O O O O Al Al O O Al Al O O O O Al Al O O Al Al O O O O Al Al O O Al Al O O O O Al Al O O Al Al O O O O Al Al O O Al Al O O O O Al Al O O Al Al O O O O Al Al O O Al Al O O O O Al Al O O Al Al O O O O Al Al O O Al Al O O", "substrate_atoms": 120, "positions_from_the_learned_potential_A": [[-11.83, 1.71, 7.28], [-10.35, 2.21, 8.25], [-11.83, 3.41, 9.04], [-10.35, 1.0, 9.62], [-11.84, 4.55, 10.5], [-10.35, 3.74, 11.39], [-11.83, 1.45, 11.9], [-10.35, 2.29, 12.81], [-11.83, 3.19, 13.71], [-10.35, 0.9, 14.2], [-11.83, 0.0, 15.1], [-10.35, 3.69, 16.0], [-11.83, 1.4, 16.5], [-10.35, 2.29, 17.4], [-11.83, 3.19, 18.29], [-10.35, 0.9, 18.79], [-11.83, 0.0, 19.69], [-10.37, 3.74, 20.63], [-11.8, 1.45, 21.19], [-10.4, 2.49, 22.23], [-11.83, 3.34, 23.09], [-10.4, 1.11, 23.62], [-11.84, 0.14, 24.53], [-10.24, 4.04, 25.38], [-8.87, 1.71, 7.28], [-7.4, 2.21, 8.25], [-8.87, 3.41, 9.04], [-7.39, 1.0, 9.62], [-8.88, 4.55, 10.5], [-7.39, 3.74, 11.39], [-8.87, 1.45, 11.9], [-7.39, 2.29, 12.81], [-8.87, 3.19, 13.71], [-7.39, 0.9, 14.2], [-8.87, 0.0, 15.1], [-7.39, 3.69, 16.0], [-8.87, 1.4, 16.5], [-7.39, 2.29, 17.4], [-8.87, 3.19, 18.29], [-7.39, 0.9, 18.79], [-8.87, 0.0, 19.69], [-7.42, 3.69, 20.58], [-8.91, 1.41, 21.16], [-7.48, 2.26, 21.9], [-8.85, 3.29, 22.92], [-7.32, 1.02, 23.44], [-8.71, 0.13, 24.4], [-7.21, 3.5, 24.99], [-5.92, 1.71, 7.28], [-4.44, 2.21, 8.25], [-5.91, 3.41, 9.04], [-4.44, 1.0, 9.62], [-5.92, 4.55, 10.5], [-4.44, 3.74, 11.39], [-5.91, 1.45, 11.9], [-4.44, 2.29, 12.81], [-5.91, 3.19, 13.71], [-4.44, 0.9, 14.2], [-5.91, 0.0, 15.1], [-4.44, 3.69, 16.0], [-5.91, 1.4, 16.5], [-4.44, 2.29, 17.4], [-5.91, 3.19, 18.29], [-4.44, 0.9, 18.79], [-5.91, 0.0, 19.69], [-4.43, 3.69, 20.54], [-5.94, 1.38, 21.08], [-4.42, 2.25, 21.93], [-5.87, 3.26, 22.71], [-4.42, 1.04, 23.38], [-5.86, 4.45, 24.02], [-4.51, 3.9, 25.18], [-2.96, 1.71, 7.28], [-1.48, 2.21, 8.25], [-2.95, 3.41, 9.04], [-1.48, 1.0, 9.62], [-2.97, 4.55, 10.5], [-1.48, 3.74, 11.39], [-2.96, 1.45, 11.9], [-1.48, 2.29, 12.81], [-2.96, 3.19, 13.71], [-1.48, 0.9, 14.2], [-2.96, 0.0, 15.1], [-1.48, 3.69, 16.0], [-2.96, 1.4, 16.5], [-1.48, 2.29, 17.4], [-2.96, 3.19, 18.29], [-1.48, 0.9, 18.79], [-2.96, 0.0, 19.69], [-1.47, 3.68, 20.56], [-2.92, 1.39, 21.09], [-1.58, 2.39, 22.0], [-2.99, 3.27, 22.79], [-1.51, 1.1, 23.52], [-2.93, 0.18, 24.43], [-1.58, 3.6, 25.02], [-0.0, 1.71, 7.28], [-13.31, 2.21, 8.25], [-14.78, 3.41, 9.04], [-13.31, 1.0, 9.62], [-0.01, 4.55, 10.5], [-13.31, 3.74, 11.39], [-14.79, 1.45, 11.9], [-13.31, 2.29, 12.81], [0.0, 3.19, 13.71], [-13.31, 0.9, 14.2], [0.0, 0.0, 15.1], [-13.31, 3.69, 16.0], [0.0, 1.4, 16.5], [-13.31, 2.29, 17.4], [0.0, 3.19, 18.29], [-13.31, 0.9, 18.79], [0.0, 0.0, 19.69], [-13.28, 3.7, 20.6], [-14.76, 1.35, 21.15], [-13.31, 2.2, 21.92], [-0.0, 3.29, 22.74], [-13.31, 1.07, 23.53], [-0.03, 4.52, 24.02], [-13.67, 3.82, 25.22], [-7.5, 0.73, 43.12], [-5.04, 1.61, 43.12], [-8.35, 2.2, 42.7], [-5.88, 0.14, 42.7], [-4.46, 3.73, 42.12], [-6.92, 3.2, 42.12], [-7.99, 0.0, 41.32], [-5.52, 2.34, 41.32], [-3.79, 1.61, 40.91], [-6.26, 0.73, 40.91], [-5.45, 3.02, 39.59], [-7.92, 3.91, 39.59], [-6.21, 0.03, 39.22], [-3.75, 2.31, 39.22], [-7.27, 1.44, 38.46], [-4.81, 0.91, 38.46], [-5.87, 2.31, 37.7], [-8.34, 0.04, 37.7], [-6.63, 3.91, 37.36], [-4.16, 3.02, 37.36], [-8.26, 0.73, 35.99], [-5.8, 1.62, 35.98], [-4.09, 2.33, 35.64], [-6.55, 0.02, 35.64], [-5.15, 3.73, 34.88], [-7.61, 3.2, 34.88], [-3.75, 0.02, 34.12], [-6.21, 2.33, 34.12], [-4.5, 1.62, 33.78], [-6.97, 0.73, 33.77], [-6.14, 3.02, 32.4], [-3.67, 3.91, 32.4], [-6.89, 0.04, 32.06], [-4.43, 2.31, 32.06], [-7.94, 1.44, 31.32], [-5.47, 0.91, 31.3], [-6.52, 2.29, 30.51], [-4.1, 0.07, 30.43], [-7.31, 3.89, 30.22], [-4.85, 3.05, 30.1], [-3.98, 0.78, 28.67], [-6.48, 1.58, 28.87], [-4.87, 2.35, 28.26], [-7.17, 4.57, 28.54], [-5.87, 3.77, 27.59], [-8.28, 3.33, 27.58], [-4.47, 0.11, 26.84], [-7.02, 2.46, 26.46], [-5.47, 1.57, 26.55], [-8.11, 0.98, 26.0], [-2.57, 0.73, 43.12], [-0.11, 1.61, 43.12], [-3.42, 2.2, 42.7], [-0.95, 0.14, 42.7], [-14.32, 3.73, 42.12], [-1.99, 3.2, 42.12], [-3.06, 0.0, 41.32], [-0.6, 2.34, 41.32], [-13.65, 1.61, 40.91], [-1.33, 0.73, 40.91], [-0.52, 3.02, 39.59], [-2.99, 3.91, 39.59], [-1.28, 0.03, 39.22], [-13.6, 2.31, 39.22], [-2.35, 1.44, 38.46], [-14.67, 0.91, 38.46], [-0.94, 2.31, 37.7], [-3.41, 0.04, 37.7], [-1.7, 3.91, 37.36], [-14.02, 3.02, 37.36], [-3.33, 0.73, 35.99], [-0.87, 1.62, 35.98], [-13.94, 2.33, 35.64], [-1.62, 0.02, 35.64], [-0.22, 3.73, 34.88], [-2.68, 3.2, 34.88], [-13.6, 0.02, 34.12], [-1.28, 2.33, 34.12], [-14.36, 1.62, 33.78], [-2.04, 0.73, 33.77], [-1.21, 3.02, 32.4], [-13.53, 3.91, 32.4], [-1.96, 0.04, 32.06], [-14.28, 2.31, 32.06], [-3.03, 1.44, 31.28], [-0.56, 0.91, 31.32], [-1.63, 2.3, 30.49], [-13.98, 0.04, 30.53], [-2.39, 3.91, 30.16], [-14.72, 3.03, 30.16], [-13.84, 0.75, 28.8], [-1.54, 1.57, 28.84], [-14.7, 2.3, 28.35], [-2.25, 4.56, 28.46], [-0.86, 3.75, 27.59], [-3.31, 3.31, 27.49], [-14.14, 0.05, 26.85], [-1.84, 2.51, 26.5], [-0.29, 1.54, 26.58], [-2.92, 1.08, 26.06], [-12.43, 0.73, 43.12], [-9.97, 1.61, 43.12], [-13.27, 2.2, 42.7], [-10.81, 0.14, 42.7], [-9.39, 3.73, 42.12], [-11.85, 3.2, 42.12], [-12.92, 0.0, 41.32], [-10.45, 2.34, 41.32], [-8.72, 1.61, 40.91], [-11.19, 0.73, 40.91], [-10.38, 3.02, 39.59], [-12.85, 3.91, 39.59], [-11.14, 0.03, 39.22], [-8.68, 2.31, 39.22], [-12.2, 1.44, 38.46], [-9.74, 0.91, 38.46], [-10.8, 2.31, 37.7], [-13.27, 0.04, 37.7], [-11.56, 3.91, 37.36], [-9.09, 3.02, 37.36], [-13.19, 0.73, 35.99], [-10.73, 1.62, 35.98], [-9.02, 2.33, 35.64], [-11.48, 0.02, 35.64], [-10.08, 3.73, 34.88], [-12.54, 3.2, 34.88], [-8.68, 0.02, 34.12], [-11.14, 2.33, 34.12], [-9.43, 1.62, 33.78], [-11.9, 0.73, 33.77], [-11.07, 3.02, 32.4], [-8.6, 3.91, 32.4], [-11.82, 0.04, 32.06], [-9.36, 2.31, 32.06], [-12.89, 1.44, 31.32], [-10.41, 0.91, 31.32], [-11.48, 2.31, 30.59], [-9.0, 0.05, 30.54], [-12.25, 3.91, 30.28], [-9.76, 3.03, 30.22], [-8.88, 0.76, 28.83], [-11.45, 1.61, 28.94], [-9.62, 2.38, 28.48], [-12.17, 0.0, 28.63], [-10.79, 3.79, 27.89], [-13.19, 3.25, 27.73], [-9.5, 0.12, 27.0], [-11.77, 2.3, 27.2], [-10.18, 1.73, 26.86], [-12.48, 0.89, 26.38]], "relaxed_positions_A": [[-11.83, 1.71, 7.28], [-10.35, 2.21, 8.25], [-11.83, 3.41, 9.04], [-10.35, 1.0, 9.62], [-11.84, 4.55, 10.5], [-10.35, 3.74, 11.39], [-11.83, 1.45, 11.9], [-10.35, 2.29, 12.81], [-11.83, 3.19, 13.71], [-10.35, 0.9, 14.2], [-11.83, 0.0, 15.1], [-10.35, 3.69, 16.0], [-11.83, 1.4, 16.5], [-10.35, 2.29, 17.4], [-11.83, 3.19, 18.29], [-10.35, 0.9, 18.79], [-11.83, 0.0, 19.69], [-10.37, 3.73, 20.62], [-11.8, 1.45, 21.17], [-10.42, 2.47, 22.23], [-11.84, 3.32, 23.07], [-10.4, 1.1, 23.61], [-11.85, 0.15, 24.55], [-10.24, 4.02, 25.37], [-8.87, 1.71, 7.28], [-7.4, 2.21, 8.25], [-8.87, 3.41, 9.04], [-7.39, 1.0, 9.62], [-8.88, 4.55, 10.5], [-7.39, 3.74, 11.39], [-8.87, 1.45, 11.9], [-7.39, 2.29, 12.81], [-8.87, 3.19, 13.71], [-7.39, 0.9, 14.2], [-8.87, 0.0, 15.1], [-7.39, 3.69, 16.0], [-8.87, 1.4, 16.5], [-7.39, 2.29, 17.4], [-8.87, 3.19, 18.29], [-7.39, 0.9, 18.79], [-8.87, 0.0, 19.69], [-7.41, 3.68, 20.56], [-8.91, 1.4, 21.15], [-7.5, 2.26, 21.91], [-8.86, 3.29, 22.9], [-7.33, 1.01, 23.43], [-8.71, 0.12, 24.4], [-7.21, 3.48, 24.98], [-5.92, 1.71, 7.28], [-4.44, 2.21, 8.25], [-5.91, 3.41, 9.04], [-4.44, 1.0, 9.62], [-5.92, 4.55, 10.5], [-4.44, 3.74, 11.39], [-5.91, 1.45, 11.9], [-4.44, 2.29, 12.81], [-5.91, 3.19, 13.71], [-4.44, 0.9, 14.2], [-5.91, 0.0, 15.1], [-4.44, 3.69, 16.0], [-5.91, 1.4, 16.5], [-4.44, 2.29, 17.4], [-5.91, 3.19, 18.29], [-4.44, 0.9, 18.79], [-5.91, 0.0, 19.69], [-4.43, 3.68, 20.53], [-5.94, 1.38, 21.08], [-4.44, 2.25, 21.94], [-5.87, 3.27, 22.7], [-4.42, 1.03, 23.38], [-5.86, 4.45, 24.04], [-4.5, 3.88, 25.17], [-2.96, 1.71, 7.28], [-1.48, 2.21, 8.25], [-2.95, 3.41, 9.04], [-1.48, 1.0, 9.62], [-2.97, 4.55, 10.5], [-1.48, 3.74, 11.39], [-2.96, 1.45, 11.9], [-1.48, 2.29, 12.81], [-2.96, 3.19, 13.71], [-1.48, 0.9, 14.2], [-2.96, 0.0, 15.1], [-1.48, 3.69, 16.0], [-2.96, 1.4, 16.5], [-1.48, 2.29, 17.4], [-2.96, 3.19, 18.29], [-1.48, 0.9, 18.79], [-2.96, 0.0, 19.69], [-1.47, 3.68, 20.55], [-2.93, 1.38, 21.08], [-1.59, 2.37, 22.0], [-2.99, 3.27, 22.78], [-1.52, 1.09, 23.51], [-2.93, 0.16, 24.43], [-1.58, 3.58, 25.02], [-0.0, 1.71, 7.28], [-13.31, 2.21, 8.25], [-14.78, 3.41, 9.04], [-13.31, 1.0, 9.62], [-0.01, 4.55, 10.5], [-13.31, 3.74, 11.39], [-14.79, 1.45, 11.9], [-13.31, 2.29, 12.81], [0.0, 3.19, 13.71], [-13.31, 0.9, 14.2], [0.0, 0.0, 15.1], [-13.31, 3.69, 16.0], [0.0, 1.4, 16.5], [-13.31, 2.29, 17.4], [0.0, 3.19, 18.29], [-13.31, 0.9, 18.79], [0.0, 0.0, 19.69], [-13.29, 3.69, 20.59], [-14.77, 1.35, 21.14], [-13.31, 2.21, 21.93], [-0.01, 3.29, 22.73], [-13.31, 1.05, 23.51], [-0.04, 4.51, 24.03], [-13.67, 3.8, 25.21], [-7.5, 0.71, 43.12], [-5.03, 1.59, 43.12], [-8.34, 2.18, 42.7], [-5.88, 0.12, 42.7], [-4.45, 3.71, 42.12], [-6.92, 3.18, 42.12], [-7.98, -0.02, 41.32], [-5.52, 2.32, 41.32], [-3.79, 1.59, 40.91], [-6.26, 0.71, 40.91], [-5.45, 3.0, 39.59], [-7.91, 3.89, 39.58], [-6.21, 0.01, 39.22], [-3.74, 2.29, 39.22], [-7.27, 1.42, 38.46], [-4.8, 0.89, 38.46], [-5.87, 2.29, 37.7], [-8.33, 0.02, 37.7], [-6.62, 3.89, 37.36], [-4.16, 3.0, 37.35], [-8.26, 0.71, 35.98], [-5.79, 1.6, 35.98], [-4.08, 2.31, 35.64], [-6.55, -0.0, 35.64], [-5.15, 3.71, 34.88], [-7.61, 3.18, 34.88], [-3.74, -0.0, 34.12], [-6.21, 2.31, 34.12], [-4.5, 1.6, 33.77], [-6.96, 0.71, 33.77], [-6.13, 3.0, 32.4], [-3.67, 3.89, 32.4], [-6.89, 0.02, 32.06], [-4.42, 2.29, 32.06], [-7.94, 1.42, 31.3], [-5.47, 0.89, 31.28], [-6.52, 2.27, 30.51], [-4.09, 0.04, 30.44], [-7.31, 3.87, 30.2], [-4.85, 3.03, 30.08], [-3.98, 0.75, 28.65], [-6.48, 1.56, 28.85], [-4.86, 2.33, 28.27], [-7.17, 4.55, 28.54], [-5.88, 3.74, 27.57], [-8.28, 3.32, 27.57], [-4.47, 0.09, 26.84], [-7.01, 2.45, 26.47], [-5.47, 1.54, 26.52], [-8.11, 0.97, 25.98], [-2.57, 0.71, 43.12], [-0.11, 1.59, 43.12], [-3.41, 2.18, 42.7], [-0.95, 0.12, 42.7], [-14.31, 3.71, 42.12], [-1.99, 3.18, 42.12], [-3.06, -0.02, 41.32], [-0.59, 2.32, 41.32], [-13.65, 1.59, 40.91], [-1.33, 0.71, 40.91], [-0.52, 3.0, 39.59], [-2.99, 3.89, 39.58], [-1.28, 0.01, 39.22], [-13.6, 2.29, 39.22], [-2.34, 1.42, 38.46], [-14.66, 0.89, 38.46], [-0.94, 2.29, 37.7], [-3.4, 0.02, 37.7], [-1.69, 3.89, 37.36], [-14.02, 3.0, 37.35], [-3.33, 0.71, 35.98], [-0.86, 1.6, 35.98], [-13.94, 2.31, 35.64], [-1.62, -0.0, 35.64], [-0.22, 3.71, 34.88], [-2.68, 3.18, 34.88], [-13.6, -0.0, 34.12], [-1.28, 2.31, 34.12], [-14.36, 1.6, 33.77], [-2.03, 0.71, 33.77], [-1.2, 3.0, 32.4], [-13.53, 3.89, 32.4], [-1.96, 0.02, 32.06], [-14.28, 2.29, 32.06], [-3.03, 1.42, 31.26], [-0.56, 0.89, 31.3], [-1.63, 2.28, 30.49], [-13.98, 0.02, 30.53], [-2.39, 3.88, 30.15], [-14.71, 3.01, 30.13], [-13.83, 0.73, 28.77], [-1.54, 1.56, 28.82], [-14.7, 2.29, 28.36], [-2.25, 4.55, 28.46], [-0.86, 3.74, 27.58], [-3.31, 3.29, 27.48], [-14.15, 0.04, 26.86], [-1.83, 2.49, 26.5], [-0.29, 1.52, 26.55], [-2.91, 1.06, 26.06], [-12.43, 0.71, 43.12], [-9.96, 1.59, 43.12], [-13.27, 2.18, 42.7], [-10.81, 0.12, 42.7], [-9.38, 3.71, 42.12], [-11.85, 3.18, 42.12], [-12.91, -0.02, 41.32], [-10.45, 2.32, 41.32], [-8.72, 1.59, 40.91], [-11.19, 0.71, 40.91], [-10.38, 3.0, 39.59], [-12.84, 3.89, 39.58], [-11.14, 0.01, 39.22], [-8.67, 2.29, 39.22], [-12.2, 1.42, 38.46], [-9.73, 0.89, 38.46], [-10.8, 2.29, 37.7], [-13.26, 0.02, 37.7], [-11.55, 3.89, 37.36], [-9.09, 3.0, 37.35], [-13.19, 0.71, 35.98], [-10.72, 1.6, 35.98], [-9.01, 2.31, 35.64], [-11.48, -0.0, 35.64], [-10.07, 3.71, 34.88], [-12.54, 3.18, 34.88], [-8.67, -0.0, 34.12], [-11.14, 2.31, 34.12], [-9.43, 1.6, 33.77], [-11.89, 0.71, 33.77], [-11.06, 3.0, 32.4], [-8.6, 3.89, 32.4], [-11.82, 0.02, 32.06], [-9.35, 2.29, 32.06], [-12.89, 1.42, 31.3], [-10.41, 0.89, 31.3], [-11.47, 2.29, 30.59], [-9.0, 0.03, 30.54], [-12.25, 3.88, 30.27], [-9.76, 3.02, 30.2], [-8.88, 0.74, 28.81], [-11.44, 1.6, 28.92], [-9.62, 2.36, 28.47], [-12.16, -0.02, 28.64], [-10.79, 3.78, 27.87], [-13.19, 3.23, 27.71], [-9.49, 0.11, 27.01], [-11.77, 2.29, 27.18], [-10.18, 1.71, 26.85], [-12.47, 0.89, 26.32]], "largest_force_eV_per_A": 0.054}, "run_times": ["structure search with the learned potential PET-MAD and D3 (270 atoms): 786 s on 16 vCPUs (AMD EPYC).", "r²SCAN+rVV10 potentials and edges of a bulk crystal in our DFT code, 2 runs (6 to 10 atoms): 4 to 8 s each on 16 vCPUs (AMD EPYC).", "HSE06 band edges of a bulk crystal in our DFT code, 2 runs (6 to 10 atoms): 6 to 20 s each on 16 vCPUs (AMD EPYC, Intel Xeon).", "r²SCAN+rVV10 relaxation of a slab in our DFT code, 3 runs (120 to 270 atoms): 93 to 1,171 s each on 16 vCPUs (AMD EPYC).", "r²SCAN+rVV10 single point of a slab in our DFT code, 3 runs (120 to 270 atoms): 68 to 585 s each on 16 vCPUs (AMD EPYC)."]}